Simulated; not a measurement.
{"formula": "K2HgBr4", "space_group": "Pbam", "property": "effective masses", "method": {"name": "r²SCAN+rVV10 without spin–orbit coupling or phonons, as the bare bands' conductivity masses, averaged over each edge's carriers at 300 K", "program": "The DFT code and BoltzTraP2 26.3.1", "known_error": "In our tests against HSE06 with spin–orbit coupling, r²SCAN's mean masses were 8% off for the electrons of 12 semiconductors and 13% off for the holes of nine, which were mostly too light."}, "notes": ["A carrier's mass is the harmonic mean over directions.", "The distance to the next band is the least at one k-point, among the states within 0.1 eV of the edge.", "Spin–orbit coupling on its heavy atoms can change the masses markedly.", "Coordinates of k are in the reciprocal axes of the conventional cell.", "The remaining notes are on the crystal's structure and ground state.", "The gap of a halide in r²SCAN+rVV10 is typically 25 to 35% too narrow, by our tests."], "structure": {"cell": {"a": 8.118, "b": 12.317, "c": 4.579}, "sites": [["K", "4g", 0.0932, 0.3213, 0], ["Hg", "2b", 0, 0, 0.5], ["Br", "4g", 0.2298, 0.0604, 0], ["Br", "4h", 0.1211, 0.8049, 0.5]], "relaxed_in": "r²SCAN+rVV10", "starting_structure": "a guess, made by putting other elements into another crystal's structure, and relaxing or resizing it with learned potentials"}, "values": {"electron_mass_mₑ": 0.51, "electron_masses_by_direction_mₑ": {"along c": 0.44, "along b": 0.46, "along a": 0.69}, "electron_density_of_states_mass_mₑ": 0.5, "effective_density_of_conduction_states_at_300_K_per_cm3": 8.9e+18, "conduction_bottom_at": "Γ", "distance_to_the_next_conduction_band_eV": 0.67, "hole_mass_mₑ": 1.6, "hole_masses_by_direction_mₑ": {"along b": 0.87, "along a": 2.6, "along c": 2.7}, "hole_density_of_states_mass_mₑ": 1.7, "effective_density_of_valence_states_at_300_K_per_cm3": 5.7e+19, "valence_top_at": "zone-boundary point k = (0, 0, 0.5)", "distance_to_the_next_valence_band_eV": 0.27}, "ground_state": {"method": "r²SCAN+rVV10", "program": "dft", "energy_above_hull_meV_per_atom": 11, "magnetic_order": "none"}, "run_times": {"this_property": ["r²SCAN+rVV10 single point with band energies, 6 runs (14 atoms, 24 k-points): from 9 s (bands at 32 k-points) to 48 s (bands at 248 k-points) on 16 vCPUs (Intel Xeon), summing to 2.5 min.", "r²SCAN+rVV10 single point with band energies (14 atoms, 24 k-points, bands at 1 k-point): 17 s on 4 vCPUs (Intel Xeon).", "BoltzTraP2, band interpolation and Boltzmann transport (14 atoms, 6 bands, 479 irreducible k-points): 11 s on 4 vCPUs (AMD EPYC).", "Together these used 42 vCPU-minutes."]}}